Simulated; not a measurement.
{"property": "nucleation of a metal on a surface: a small cluster, flat against heaped", "metal": "Bi", "atoms": 5, "substrate": "Ti(0001)", "series": ["Bi clusters on Ti(0001), by the number of atoms", "Clusters of 5 atoms on Ti(0001), by the metal", "Clusters of 5 Bi atoms, by the substrate"], "slab": "The slab was cut from the bulk crystal, and its lowest 32 atoms are held. Its cell has 64 atoms.", "method": "Plane-wave PAW DFT, with a dipole correction, a 3×3 k-mesh and 0.15 eV of Gaussian smearing, from which the energies are extrapolated to none. PBEsol (cutoff 420 eV) chose the structures. r²SCAN+rVV10 (450 eV) and RPBE (420 eV) relaxed those again wherever they give a value, with no wider search. Each of these has its own lattice constant, with r²SCAN+rVV10's c/a. In the DFT code each final energy had a search for lower electronic states with collinear spins, which doesn't try every magnetic order. There is no spin–orbit, zero-point or thermal term, and no vibrations were calculated. The free atom is in each method's lowest state, which needn't be the real atom's.", "search": "The learned potentials PET-MAD-S v1.6.0 and PET-OMat-S v1.0.0 (with D3) relaxed 216 random, grown and altered starts, and any that split or came within 4.3 Å of its periodic image was dropped. PBEsol at 420 eV on a 2×2 k-mesh shifted off Γ began to relax 11 of their low structures, and went on with 6, of which 2 had the full settings. A potential also chose some of the relaxations' steps, but every structure here ends on DFT's own forces (at most 0.06 eV/Å, or 0.08 in the other relaxed methods).", "definitions": "A cluster is heaped if an atom sits on top of others, or stands over 1.2 Å above one and clearly further from the slab, so an upright one counts. Any other is called flat, and can be tilted, puckered or even three-dimensional. Either may be a saddle. One under which a bond of the slab has parted counts apart, as reacted. Reactions, alloying and defects weren't searched for. But for their difference, the energies are of the lower of flat and heaped, and a positive binding is a gain.", "known_errors": "This method missed our own marks against measurements. In r²SCAN+rVV10, dimers' binding on metals had a median error of 47% (0.09 eV; always guessing the measured median gives 34%), too strong in 6 of 14, with the right sign in 10 of 11 changes over 0.1 eV. Lone atoms' binding, nearly all on metals, had a median error of 26% (0.53 eV; always guessing the measured median gives 15%), too strong in 21 of 26, with the right sign in 48 of 62 changes over 0.1 eV. Whether the flat cluster of six is the lower gave the observed wetting in 50 of 59 pairs, and wrongly said 'wets' in 9 and 'does not wet' in 0, while guessing that metals alone are wetted gets 50. No nitride, silica or passivated face was among these. A search of twice the effort from another seed, on 25 random pairs of this sort, ended over 0.1 eV lower for 8 of 129 structures and as much higher for 1 (by at most 1.2 eV, or 11% of that one's binding against free atoms). It found 6 forms that the first hadn't, and missed 3. With a denser mesh (and a metal one layer thicker) or a wider sheet, the binding per atom of 12 clusters of four against free atoms moved by at most 0.09 eV (2%). Heaped less flat moved by at most 0.11 eV (10% of its mean size), but for one case whose new search missed the lowest heap, by 2.0 eV.", "doubts": ["Some of these results are doubtful; see the notes after them."], "energies_eV": {"binding per atom, against lone adatoms": {"PBEsol": 0.04, "r²SCAN+rVV10": 0.0, "RPBE": -0.02}, "binding of the last atom, against a lone adatom": {"PBEsol": 0.01, "r²SCAN+rVV10": -0.1, "RPBE": -0.11}, "binding per atom, against free atoms": {"PBEsol": 4.52, "r²SCAN+rVV10": 4.08, "RPBE": 3.58}, "binding against two clusters, of 3 and 2 atoms": {"PBEsol": -0.13, "RPBE": -0.25}}, "agreement_on_the_sign": {"binding per atom, against lone adatoms": "too close to tell, as a value is within 0.04 eV of zero"}, "forms_not_found": {"heaped": "Of the heaped structures that PBEsol followed, 2 became flat."}, "structures_in_PBEsol": {"surface_cell_ang": [[11.6, 0.0], [5.8, 10.05]], "flat": {"shape": "planar", "raised_atoms": 0, "distances_between_neighbours_ang": [3.19, 3.31, 3.35, 3.43, 3.51], "each_atom's_nearest_in_the_slab_ang": ["Ti 2.86, Ti 3.00, Ti 3.07", "Ti 2.69", "Ti 2.69", "Ti 2.80, Ti 2.98", "Ti 2.70"], "heights_over_the_clean_slab's_highest_atom_but_H_ang": [2.45, 2.25, 2.2, 2.47, 2.23], "largest_move_of_a_slab_atom_but_H_ang": 0.39, "atoms'_Hirshfeld_moments_muB": [0.0, 0.0, 0.0, 0.0, 0.0], "moment_of_the_cell_muB": 10.2, "work_function_eV": 4.34, "binding_within_the_cluster_lifted_off_and_frozen_eV": 5.69, "binding_of_that_frozen_cluster_to_the_slab_eV": 16.92, "distance_to_its_periodic_image_ang": 5.4, "atoms_from_its_middle_ang": ["Bi 1.54 -1.53 0.13", "Bi 3.77 0.75 -0.07", "Bi -2.46 3.48 -0.12", "Bi -1.21 0.31 0.15", "Bi -1.63 -3.01 -0.09"], "nearest_slab_atoms_ang": ["Ti -3.19 4.00 -2.65", "Ti 4.33 1.44 -2.61", "Ti -1.64 -3.76 -2.69", "Ti -1.67 1.42 -2.37", "Ti 2.83 -1.13 -2.39", "Ti -0.22 -1.12 -2.26", "Ti 1.15 -3.57 -2.13", "Ti -3.00 -1.10 -2.17", "Ti -0.14 3.89 -2.24", "Ti 1.30 1.27 -2.06", "Ti 5.61 -1.05 -2.20", "Ti -4.40 1.56 -2.13"]}}, "lone_adatom": {"binding_against_the_free_atom_eV": {"PBEsol": 4.48, "r²SCAN+rVV10": 4.09, "RPBE": 3.6}, "in_PBEsol": {"each_atom's_nearest_in_the_slab_ang": ["Ti 2.81, Ti 2.81, Ti 3.02"], "heights_over_the_clean_slab's_highest_atom_but_H_ang": [2.13], "largest_move_of_a_slab_atom_but_H_ang": 0.24, "atoms'_Hirshfeld_moments_muB": [0.0], "moment_of_the_cell_muB": 15.3, "work_function_eV": 4.48}}, "free_atom's_unpaired_electrons": {"PBEsol": 3.0, "r²SCAN+rVV10": 3.0, "RPBE": 3.0}, "clean_slab_in_PBEsol": {"work_function_eV": 4.47}, "other_runs": "Those of the lone adatom, the clean slab and the other references are in this pair's record of two atoms, and each smaller cluster's in its own.", "notes_on_the_results": {"doubts": ["The program questioned the state or energy of the lone adatom in PBEsol (unconfirmed_state), the flat cluster of 4 in PBEsol (unconfirmed_state), the flat cluster in PBEsol (unconfirmed_state) and the clean slab in PBEsol (unconfirmed_state).", "The clean slab is magnetic in PBEsol, r²SCAN+rVV10 and RPBE, which may be an artefact, and the energies there include whatever of that magnetism the metal quenches."]}, "run_times": ["search for a cluster's structures on the learned potential PET-MAD-S v1.6.0 (69 atoms): 742 s on 8 vCPUs (AMD EPYC).", "search for a cluster's structures on the learned potential PET-OMat-S v1.0.0 (69 atoms): 474 s on 8 vCPUs (AMD EPYC).", "PBEsol points of a first look at a cluster (first steps chosen on PET-MAD-S v1.6.0, corrected to them), in the DFT code, 5 runs (69 atoms): 188 to 476 s each on 8 vCPUs (AMD EPYC 9755, Intel Xeon).", "PBEsol points of a first look at a cluster (first steps chosen on PET-OMat-S v1.0.0, corrected to them), in the DFT code, 6 runs (69 atoms): 151 to 458 s each on 8 vCPUs (AMD EPYC, Intel Xeon).", "PBEsol points that relax a cluster (first steps chosen on PET-OMat-S v1.0.0, corrected to them), in the DFT code, 2 runs (69 atoms): 303 to 1,117 s each on 8 vCPUs (AMD EPYC).", "PBEsol points that relax a cluster (first steps chosen on PET-MAD-S v1.6.0, corrected to them), in the DFT code, 3 runs (69 atoms): 87 to 659 s each on 8 vCPUs (AMD EPYC, Intel Xeon).", "PBEsol points that relax a cluster, with the search for lower states (first steps chosen on PET-OMat-S v1.0.0, corrected to them), in the DFT code, 2 runs (69 atoms): 2,330 to 6,237 s each on 16 vCPUs (AMD EPYC, Intel Xeon).", "r²SCAN+rVV10 points that relax a cluster, with the search for lower states (first steps chosen on PET-OMat-S v1.0.0, corrected to them), in the DFT code (69 atoms): 659 s on 16 vCPUs (AMD EPYC).", "RPBE points that relax a cluster, with the search for lower states (first steps chosen on PET-OMat-S v1.0.0, corrected to them), in the DFT code (69 atoms): 537 s on 16 vCPUs (AMD EPYC).", "PBEsol single points of a cluster lifted off its slab, with the search for lower states, in the DFT code (5 atoms): 34 s on 8 vCPUs (AMD EPYC)."]}